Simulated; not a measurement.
{"series": "Guests on sites of Al at the antiphase boundary on (1 1 1), with a shift of 1/2[1 -1 0] in L1₂ Al3Sc", "what_changes": "the guest", "about": "These values are gathered from the members' own records, and the series may have further members that aren't given here. A pair of members is compared in the methods that have both. The methods disagree on it if two put it in opposite orders, each by more than any stated margin, and it's otherwise too close to tell if one is within that margin. Signs are counted likewise. A percentage is null where the mean size is within the margin. Agreement between methods doesn't show that they're right.", "quantities": [{"quantity": "the segregation energy on the site nearest the fault's middle, in eV", "methods_and_checks": ["Each energy is against a site far from the fault, and is negative where the fault binds the guest. r²SCAN relaxed a member in our DFT code, with plane waves and PAW, and any other functional is a single point on that structure, scaled to its own volume but for HSE06 and TASK. These segregation energies haven't been checked against measurements."], "members": [{"member": "Ti on a site of Al", "note": "In PBEsol the largest moments at the main sites are 0.77, 0 and 0 μB, unlike r²SCAN's, so its energies are of another magnetic state.", "r2SCAN": -0.039, "PBEsol": -0.149, "RPBE": -0.087}, {"member": "Cr on a site of Al", "note": "In PBEsol the largest moments at the main sites are 3.01, 2.87 and 2.42 μB, unlike r²SCAN's, so its energies are of another magnetic state.", "r2SCAN": 0.072, "PBEsol": 0.038, "RPBE": 0.07}, {"member": "Mn on a site of Al", "r2SCAN": 0.05, "PBEsol": 0.083, "RPBE": 0.088}, {"member": "Fe on a site of Al", "r2SCAN": 0.255, "PBEsol": 0.201, "RPBE": 0.228}, {"member": "Co on a site of Al", "note": "In PBEsol the largest moments at the main sites are 0.26, 0.08 and 0 μB, unlike r²SCAN's, so its energies are of another magnetic state.", "r2SCAN": 0.153, "PBEsol": 0.216, "RPBE": 0.22, "r2SCAN in VASP": 0.151}, {"member": "Zr on a site of Al", "r2SCAN": -0.379, "PBEsol": -0.338, "RPBE": -0.317}, {"member": "Hf on a site of Al", "r2SCAN": -0.37, "PBEsol": -0.334, "RPBE": -0.322, "r2SCAN in VASP": -0.371}], "agreement": {"margin": 0.01, "all methods": {"on_each_member's_sign": {"agree": 7, "disagree": 0}, "on_each_pair's_order": {"agree": 18, "disagree": 2, "too_close_to_tell": 1}}, "PBEsol against r2SCAN": {"on_each_member's_sign": {"agree": 7, "disagree": 0}, "on_each_pair's_order": {"agree": 18, "disagree": 2, "too_close_to_tell": 1}, "mean_difference": -0.00357, "mean_absolute_difference_as_percent_of_the_mean_size": 28.1, "mean_absolute_difference_in_changes_between_members_as_percent_of_their_mean_size": 25.5}, "RPBE against r2SCAN": {"on_each_member's_sign": {"agree": 7, "disagree": 0}, "on_each_pair's_order": {"agree": 18, "disagree": 1, "too_close_to_tell": 2}, "mean_difference": 0.0197, "mean_absolute_difference_as_percent_of_the_mean_size": 22.2, "mean_absolute_difference_in_changes_between_members_as_percent_of_their_mean_size": 18.7}, "r2SCAN in VASP against r2SCAN": {"on_each_member's_sign": {"agree": 2, "disagree": 0}, "on_each_pair's_order": {"agree": 1, "disagree": 0}, "mean_difference": -0.0015, "mean_absolute_difference_as_percent_of_the_mean_size": 0.6, "mean_absolute_difference_in_changes_between_members_as_percent_of_their_mean_size": 0.2}}}, {"quantity": "the segregation energy on the next site, 1.1 Å from the fault's middle, in eV", "methods_and_checks": ["Each energy is against a site far from the fault, and is negative where the fault binds the guest. r²SCAN relaxed a member in our DFT code, with plane waves and PAW, and any other functional is a single point on that structure, scaled to its own volume but for HSE06 and TASK. These segregation energies haven't been checked against measurements."], "members": [{"member": "Ti on a site of Al", "note": "In PBEsol the largest moments at the main sites are 0.77, 0 and 0 μB, unlike r²SCAN's, so its energies are of another magnetic state.", "r2SCAN": -1.107, "PBEsol": -1.189, "RPBE": -1.05}, {"member": "Cr on a site of Al", "note": "In PBEsol the largest moments at the main sites are 3.01, 2.87 and 2.42 μB, unlike r²SCAN's, so its energies are of another magnetic state.", "r2SCAN": -0.412, "PBEsol": -0.507, "RPBE": -0.392}, {"member": "Mn on a site of Al", "r2SCAN": -0.414, "PBEsol": -0.395, "RPBE": -0.346}, {"member": "Fe on a site of Al", "r2SCAN": -0.203, "PBEsol": -0.174, "RPBE": -0.147}, {"member": "Co on a site of Al", "note": "In PBEsol the largest moments at the main sites are 0.26, 0.08 and 0 μB, unlike r²SCAN's, so its energies are of another magnetic state.", "r2SCAN": -0.07, "PBEsol": -0.028, "RPBE": -0.025, "r2SCAN in VASP": -0.091}, {"member": "Zr on a site of Al", "r2SCAN": -1.768, "PBEsol": -1.606, "RPBE": -1.519}, {"member": "Hf on a site of Al", "r2SCAN": -1.67, "PBEsol": -1.52, "RPBE": -1.437, "r2SCAN in VASP": -1.675}], "agreement": {"margin": 0.01, "all methods": {"on_each_member's_sign": {"agree": 7, "disagree": 0}, "on_each_pair's_order": {"agree": 20, "disagree": 0, "too_close_to_tell": 1}}, "PBEsol against r2SCAN": {"on_each_member's_sign": {"agree": 7, "disagree": 0}, "on_each_pair's_order": {"agree": 20, "disagree": 0, "too_close_to_tell": 1}, "mean_difference": 0.0321, "mean_absolute_difference_as_percent_of_the_mean_size": 10.3, "mean_absolute_difference_in_changes_between_members_as_percent_of_their_mean_size": 14.4}, "RPBE against r2SCAN": {"on_each_member's_sign": {"agree": 7, "disagree": 0}, "on_each_pair's_order": {"agree": 20, "disagree": 0, "too_close_to_tell": 1}, "mean_difference": 0.104, "mean_absolute_difference_as_percent_of_the_mean_size": 12.9, "mean_absolute_difference_in_changes_between_members_as_percent_of_their_mean_size": 12.3}, "r2SCAN in VASP against r2SCAN": {"on_each_member's_sign": {"agree": 2, "disagree": 0}, "on_each_pair's_order": {"agree": 1, "disagree": 0}, "mean_difference": -0.013, "mean_absolute_difference_as_percent_of_the_mean_size": 1.5, "mean_absolute_difference_in_changes_between_members_as_percent_of_their_mean_size": 1.0}}}]}